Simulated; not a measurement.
{"material": "P312 SrGeTeO₆(11-20) on C2/m Al₂O₃(100)", "family": "junctions of semiconductors and insulators", "design": {"substrate": "Al2O3 C2/m", "film": "SrGeTeO6", "fit": 1}, "method": "One abrupt interface between two stoichiometric slabs in vacuum, at 0 K, with the film strained to the substrate. Indices are on the axes of each space group's standard setting. Each crystal was relaxed beforehand in r²SCAN+rVV10 in VASP. The learned potential PET-MAD ranked its faces and endings, and with D3 chose the arrangement, and but for magnetic metals and some other magnets set the film's thinning and inner displacements and each slab's far face, which DFT holds as they are. r²SCAN+rVV10 in our DFT code (PAW, 480 eV, dipole correction) relaxed up to 6 Å on each side of the interface, and the same atoms of each slab alone, for up to three pairs of endings. The values are those of the pair with the highest work of separation less the cost of its two cuts, which is the potential's less what the bare slabs gain in DFT. Band edges are those of the unstrained bulk crystals in HSE06, plus any spin–orbit shift from r²SCAN in VASP, lined up by the atoms' potentials in each slab's middle, and followed to the interface along any field there.", "check_against_measurements": {"summary": "The valence offsets were compared with published measurements on 103 pairs, whatever face was measured, and the conduction offsets on 40, many of them derived from measured gaps. They were 0.91 and 0.93 eV off (root mean square). Half of the valence offsets were within 0.38 eV, but 19 missed by over 1 eV, and the worst by 3.9 eV. Sorted afterwards, those with a face that is said to be made neutral by a partly filled plane, or with a warning of a field, did no better than predicting no change, and those with a gap of over 6 eV were about 1.2 eV off. The work and the dipole are unchecked. About a fifth of the library was added after this comparison: most of its magnets, ordered alloys and semimetals, every crystal of over 24 atoms, and those with Pr, Nd or a noble gas.", "properties": {"valence offset": {"bar": "missed, with a mean error in a change of 0.92 eV, against a bar of 0.35 and 1.76 for predicting no change", "least_change_taken_as_resolved": "0.95 eV"}, "conduction offset": {"bar": "missed, with a mean error in a change of 0.70 eV, against a bar of 0.35 and 1.42 for predicting no change", "least_change_taken_as_resolved": "0.95 eV"}}}, "known_limit": "Our DFT code often warns that a k-mesh, which is shifted off Γ, lacks the crystal's symmetry. For 107 bulk crystals with that warning, the HSE06 gaps were within 0.1 eV of VASP's. Its effect on the slabs is untested.", "warnings": ["Nothing tests how far the two crystals would react in time, or whether this interface could be grown. Other faces, endings or oxygen contents can give very different values."], "caution": "Some of these results are doubtful; see the notes after them.", "substrate": {"formula": "Al2O3", "space_group": "C2/m", "lattice_lengths_A": [11.754, 2.903, 5.61], "face": "(100)", "cells_in_the_ending": 1, "outer_planes_before_relaxing": "AlO₂, Al at 0.9 Å, O₂ at 2.0 Å", "on_the_relaxed_bare_face": "each element's outermost atom lies at a depth of 0.0 Å for O and 0.3 Å for Al", "hse06_gap_eV": 6.64, "r2scan_rvv10_gap_without_spin_orbit_coupling_eV": 5.57, "spin_orbit_coupling_included": false, "bare_ionisation_energy_eV": 7.94, "bare_electron_affinity_eV": 1.3}, "film": {"formula": "SrGeTeO6", "space_group": "P312", "lattice_lengths_A": [5.067, 5.067, 5.397], "face": "(11-20)", "cells_in_the_ending": 1, "outer_planes_before_relaxing": "O₂, O at 0.4 Å, SrGeTe at 1.0 Å, O at 1.6 Å", "on_the_relaxed_bare_face": "each element's outermost atom lies at a depth of 0.0 Å for O, 1.1 Å for Ge, 1.1 Å for Sr and 1.1 Å for Te", "note": "The lattice lengths are the unstrained crystal's, and the bare levels the strained film's.", "hse06_gap_eV": 5.25, "r2scan_rvv10_gap_without_spin_orbit_coupling_eV": 4.07, "spin_orbit_coupling_included": true, "bare_ionisation_energy_eV": 9.07, "bare_electron_affinity_eV": 3.82}, "fit": "1 cell of SrGeTeO₆(11-20) on 3 of Al₂O₃(100), with [0001] along [001], in 48.9 Å² and 192 atoms; the film is strained by +3.9% and −0.8% in the plane and −0.5% along its normal", "values": {"valence_offset_eV": -0.77, "conduction_offset_eV": -2.17, "work_of_separation_J_per_m2": 1.53, "shortest_distance_across_A": 1.81, "interface_dipole_eV": 0.36, "alignment": "staggered (type II), with the lower conduction edge in SrGeTeO₆ and the higher valence edge in Al₂O₃"}, "standard_errors": {}, "definitions": {"valence_offset_eV": "The film's valence edge less the substrate's.", "conduction_offset_eV": "The film's conduction edge less the substrate's.", "work_of_separation_J_per_m2": "The energy to part the interface into two relaxed slabs, with the film still strained.", "shortest_distance_across_A": "The shortest distance between an atom of the substrate and one of the film.", "interface_dipole_eV": "How far joining raises the film's levels against the substrate's, from where a common vacuum level puts them."}, "search": ["the learned potential PET-MAD, with D3's dispersion, relaxed 32 placings, and has a work of separation of 1.50 J/m² for this one", "Al₂O₃ ends, before relaxing and in one cell of its face, in AlO₂, Al at 0.9 Å, O₂ at 2.0 Å", "SrGeTeO₆ ends, before relaxing and in one cell of its face, in O₂, O at 0.4 Å, SrGeTe at 1.0 Å, O at 1.6 Å", "SrGeTeO₆ is chiral, and the search may have laid it in either hand"], "other_endings": [], "bonding": "shortest distance across 1.81 Å (O–Al, the film's atom first); contacts within 1.17 times their covalent radii and 0.7 Å of both atoms' shortest: O–Al 6.1 per nm² at 1.81–1.94 Å, Te–O 2.0 per nm² at 2.04 Å, Ge–O 2.0 per nm² at 2.15 Å, Sr–O 2.0 per nm² at 2.71 Å", "structure": {"cell_A": [[0.0, 5.61, 0.0], [-8.709, 0.0, 0.0], [0.0, 0.0, 56.0]], "symbols": "O O Al Al O O Al Al O O O O Al Al O O Al Al O O O O Al Al O O Al Al O O O O Al Al O O Al Al O O O O Al Al O O Al Al O O O O Al Al O O Al Al O O O O Al Al O O Al Al O O O O Al Al O O Al Al O O O O Al Al O O Al Al O O O O Al Al O O Al Al O O O O Al Al O O Al Al O O O O Al Al O O Al Al O O O O O Sr Ge Te O O O O O O Sr Ge Te O O O O O O Sr Ge Te O O O O O O Sr Ge Te O O O O O O Sr Ge Te O O O O O O Sr Ge Te O O O O O O Sr Ge Te O O O O O O Sr Ge Te O O O", "substrate_atoms": 120, "positions_from_the_learned_potential_A": [[-4.35, 1.14, 6.99], [-4.35, 4.31, 7.01], [-5.81, 5.53, 7.25], [-4.35, 2.72, 7.83], [-5.81, 2.7, 8.84], [-5.8, 5.56, 9.07], [-4.35, 5.52, 10.03], [-5.8, 2.8, 10.72], [-4.35, 3.97, 10.82], [-4.35, 1.45, 10.92], [-5.81, 2.64, 12.67], [-2.9, 0.11, 12.8], [-4.35, 1.28, 12.84], [-5.81, 4.16, 13.61], [-4.35, 4.11, 14.59], [-4.35, 1.41, 14.7], [-5.81, 1.36, 15.68], [-4.35, 4.23, 16.45], [-5.81, 5.41, 16.49], [-2.9, 2.88, 16.62], [-4.35, 4.06, 18.37], [-4.35, 1.53, 18.5], [-5.81, 2.71, 18.54], [-4.35, 5.59, 19.31], [-5.81, 5.54, 20.29], [-5.81, 2.83, 20.4], [-4.35, 2.78, 21.38], [-5.81, 0.05, 22.15], [-4.35, 1.23, 22.19], [-4.35, 4.31, 22.32], [-5.81, 5.49, 24.07], [-2.91, 2.96, 24.19], [-4.36, 4.14, 24.24], [-5.8, 1.4, 25.02], [-4.34, 1.31, 26.01], [-4.37, 4.27, 26.1], [-2.91, 4.24, 27.08], [-4.27, 1.54, 27.86], [-2.88, 2.68, 27.84], [-2.96, 0.08, 28.12], [-1.45, 1.14, 6.99], [-1.45, 4.31, 7.01], [-2.9, 5.53, 7.25], [-1.45, 2.72, 7.83], [-2.9, 2.7, 8.84], [-2.9, 5.56, 9.07], [-1.45, 5.52, 10.03], [-2.9, 2.8, 10.72], [-1.45, 3.97, 10.82], [-1.45, 1.45, 10.92], [-2.9, 2.64, 12.67], [-0.0, 0.11, 12.8], [-1.45, 1.28, 12.84], [-2.9, 4.16, 13.61], [-1.45, 4.11, 14.59], [-1.45, 1.41, 14.7], [-2.9, 1.36, 15.68], [-1.45, 4.23, 16.45], [-2.9, 5.41, 16.49], [-0.0, 2.88, 16.62], [-1.45, 4.06, 18.37], [-1.45, 1.53, 18.5], [-2.9, 2.71, 18.54], [-1.45, 5.59, 19.31], [-2.9, 5.54, 20.29], [-2.9, 2.83, 20.4], [-1.45, 2.78, 21.38], [-2.9, 0.05, 22.15], [-1.45, 1.23, 22.19], [-1.45, 4.31, 22.32], [-2.9, 5.49, 24.07], [-8.71, 2.95, 24.2], [-1.45, 4.13, 24.24], [-2.89, 1.41, 25.02], [-1.45, 1.39, 26.01], [-1.47, 4.28, 26.08], [-0.0, 4.29, 27.06], [-1.41, 1.47, 27.91], [-8.7, 2.78, 27.99], [-0.0, 0.21, 27.88], [-7.26, 1.14, 6.99], [-7.26, 4.31, 7.01], [-8.71, 5.53, 7.25], [-7.26, 2.72, 7.83], [-8.71, 2.7, 8.84], [-8.71, 5.56, 9.07], [-7.26, 5.52, 10.03], [-8.71, 2.8, 10.72], [-7.26, 3.97, 10.82], [-7.26, 1.45, 10.92], [-8.71, 2.64, 12.67], [-5.81, 0.11, 12.8], [-7.26, 1.28, 12.84], [0.0, 4.16, 13.61], [-7.26, 4.11, 14.59], [-7.26, 1.41, 14.7], [0.0, 1.36, 15.68], [-7.26, 4.23, 16.45], [0.0, 5.41, 16.49], [-5.81, 2.88, 16.62], [-7.26, 4.06, 18.37], [-7.26, 1.53, 18.5], [0.0, 2.71, 18.54], [-7.26, 5.59, 19.31], [0.0, 5.54, 20.29], [0.0, 2.83, 20.4], [-7.26, 2.78, 21.38], [0.0, 0.05, 22.15], [-7.26, 1.23, 22.19], [-7.26, 4.31, 22.32], [-8.71, 5.49, 24.07], [-5.8, 2.95, 24.2], [-7.25, 4.13, 24.24], [-0.0, 1.4, 25.02], [-7.25, 1.36, 25.99], [-7.24, 4.26, 26.1], [-5.8, 4.11, 27.08], [-7.35, 1.48, 27.86], [-5.8, 2.54, 27.82], [-5.8, 5.5, 28.24], [-2.68, 4.24, 49.01], [-6.03, 4.21, 48.92], [-0.0, 3.67, 48.16], [-4.48, 2.72, 47.89], [-7.23, 4.87, 47.94], [-1.44, 4.92, 47.89], [-8.64, 0.53, 47.98], [-6.17, 0.81, 47.09], [-2.51, 0.76, 47.09], [-7.06, 4.23, 46.21], [-1.7, 4.19, 46.16], [-4.33, 4.41, 46.05], [-8.69, 2.38, 45.78], [-2.9, 5.49, 45.42], [-5.81, 5.5, 45.44], [-4.32, 1.06, 44.97], [-1.63, 0.95, 44.53], [-7.08, 0.97, 44.47], [-2.81, 4.49, 43.82], [-5.92, 4.49, 43.79], [-8.68, 4.43, 43.51], [-4.34, 2.69, 42.88], [-7.24, 5.5, 42.89], [-1.44, 5.5, 42.89], [-8.66, 1.01, 42.31], [-5.97, 0.97, 41.96], [-2.7, 0.96, 41.94], [-7.09, 4.41, 41.34], [-1.67, 4.39, 41.33], [-4.33, 4.43, 40.99], [-8.69, 2.69, 40.36], [-2.89, 5.5, 40.37], [-5.79, 5.5, 40.38], [-4.3, 1.01, 39.79], [-1.62, 0.97, 39.44], [-7.06, 0.96, 39.42], [-2.73, 4.41, 38.82], [-6.02, 4.39, 38.81], [-8.68, 4.43, 38.47], [-4.34, 2.69, 37.84], [-7.24, 5.5, 37.85], [-1.44, 5.5, 37.86], [-8.66, 1.01, 37.27], [-5.97, 0.97, 36.92], [-2.7, 0.96, 36.9], [-7.09, 4.41, 36.3], [-1.67, 4.39, 36.29], [-4.33, 4.43, 35.95], [-8.69, 2.69, 35.32], [-2.89, 5.5, 35.33], [-5.79, 5.5, 35.34], [-4.3, 1.01, 34.75], [-1.56, 0.91, 34.46], [-7.11, 0.94, 34.4], [-2.71, 4.42, 33.75], [-6.01, 4.42, 33.72], [-8.68, 4.34, 33.21], [-4.35, 2.88, 32.62], [-7.22, 5.54, 32.8], [-1.46, 5.55, 32.8], [-8.66, 1.03, 32.27], [-5.91, 1.03, 32.02], [-2.77, 1.1, 32.01], [-6.94, 4.57, 31.1], [-1.74, 4.63, 31.1], [-4.27, 4.74, 30.55], [-0.04, 2.91, 30.69], [-2.84, 0.35, 30.25], [-5.81, 0.26, 30.25], [-4.35, 1.5, 29.8], [-1.56, 1.4, 29.71], [-7.16, 1.4, 29.7]], "relaxed_positions_A": [[-4.35, 1.14, 6.99], [-4.35, 4.31, 7.01], [-5.81, 5.53, 7.25], [-4.35, 2.72, 7.83], [-5.81, 2.7, 8.84], [-5.8, 5.56, 9.07], [-4.35, 5.52, 10.03], [-5.8, 2.8, 10.72], [-4.35, 3.97, 10.82], [-4.35, 1.45, 10.92], [-5.81, 2.64, 12.67], [-2.9, 0.11, 12.8], [-4.35, 1.28, 12.84], [-5.81, 4.16, 13.61], [-4.35, 4.11, 14.59], [-4.35, 1.41, 14.7], [-5.81, 1.36, 15.68], [-4.35, 4.23, 16.45], [-5.81, 5.41, 16.49], [-2.9, 2.88, 16.62], [-4.35, 4.06, 18.37], [-4.35, 1.53, 18.5], [-5.81, 2.71, 18.54], [-4.35, 5.59, 19.31], [-5.81, 5.54, 20.29], [-5.81, 2.83, 20.4], [-4.35, 2.78, 21.38], [-5.81, 0.05, 22.15], [-4.35, 1.23, 22.19], [-4.35, 4.31, 22.32], [-5.8, 5.49, 24.08], [-2.91, 2.96, 24.21], [-4.35, 4.14, 24.24], [-5.8, 1.39, 25.03], [-4.35, 1.31, 26.02], [-4.36, 4.26, 26.11], [-2.91, 4.24, 27.08], [-4.27, 1.54, 27.87], [-2.88, 2.68, 27.85], [-2.96, 0.08, 28.12], [-1.45, 1.14, 6.99], [-1.45, 4.31, 7.01], [-2.9, 5.53, 7.25], [-1.45, 2.72, 7.83], [-2.9, 2.7, 8.84], [-2.9, 5.56, 9.07], [-1.45, 5.52, 10.03], [-2.9, 2.8, 10.72], [-1.45, 3.97, 10.82], [-1.45, 1.45, 10.92], [-2.9, 2.64, 12.67], [0.0, 0.11, 12.8], [-1.45, 1.28, 12.84], [-2.9, 4.16, 13.61], [-1.45, 4.11, 14.59], [-1.45, 1.41, 14.7], [-2.9, 1.36, 15.68], [-1.45, 4.23, 16.45], [-2.9, 5.41, 16.49], [0.0, 2.88, 16.62], [-1.45, 4.06, 18.37], [-1.45, 1.53, 18.5], [-2.9, 2.71, 18.54], [-1.45, 5.59, 19.31], [-2.9, 5.54, 20.29], [-2.9, 2.83, 20.4], [-1.45, 2.78, 21.38], [-2.9, 0.05, 22.15], [-1.45, 1.23, 22.19], [-1.45, 4.31, 22.32], [-2.9, 5.49, 24.08], [-8.71, 2.95, 24.22], [-1.45, 4.13, 24.25], [-2.9, 1.41, 25.03], [-1.46, 1.39, 26.02], [-1.46, 4.28, 26.09], [-0.0, 4.29, 27.06], [-1.41, 1.47, 27.92], [-8.7, 2.78, 28.0], [0.0, 0.21, 27.89], [-7.26, 1.14, 6.99], [-7.26, 4.31, 7.01], [-8.71, 5.53, 7.25], [-7.26, 2.72, 7.83], [-8.71, 2.7, 8.84], [-8.71, 5.56, 9.07], [-7.26, 5.52, 10.03], [-8.71, 2.8, 10.72], [-7.26, 3.97, 10.82], [-7.26, 1.45, 10.92], [-8.71, 2.64, 12.67], [-5.81, 0.11, 12.8], [-7.26, 1.28, 12.84], [0.0, 4.16, 13.61], [-7.26, 4.11, 14.59], [-7.26, 1.41, 14.7], [0.0, 1.36, 15.68], [-7.26, 4.23, 16.45], [0.0, 5.41, 16.49], [-5.81, 2.88, 16.62], [-7.26, 4.06, 18.37], [-7.26, 1.53, 18.5], [0.0, 2.71, 18.54], [-7.26, 5.59, 19.31], [0.0, 5.54, 20.29], [0.0, 2.83, 20.4], [-7.26, 2.78, 21.38], [0.0, 0.05, 22.15], [-7.26, 1.23, 22.19], [-7.26, 4.31, 22.32], [-8.71, 5.49, 24.08], [-5.8, 2.95, 24.22], [-7.25, 4.13, 24.25], [-0.0, 1.4, 25.03], [-7.25, 1.36, 26.01], [-7.24, 4.25, 26.11], [-5.8, 4.11, 27.08], [-7.35, 1.48, 27.87], [-5.8, 2.55, 27.83], [-5.8, 5.5, 28.24], [-2.69, 4.23, 49.0], [-6.03, 4.2, 48.9], [-0.01, 3.66, 48.15], [-4.48, 2.71, 47.88], [-7.23, 4.87, 47.93], [-1.44, 4.91, 47.88], [-8.64, 0.52, 47.97], [-6.17, 0.8, 47.08], [-2.51, 0.76, 47.08], [-7.06, 4.22, 46.2], [-1.7, 4.18, 46.15], [-4.33, 4.4, 46.04], [-8.69, 2.38, 45.76], [-2.9, 5.48, 45.4], [-5.81, 5.49, 45.43], [-4.32, 1.05, 44.96], [-1.63, 0.94, 44.52], [-7.08, 0.97, 44.46], [-2.81, 4.48, 43.81], [-5.92, 4.48, 43.78], [-8.68, 4.42, 43.5], [-4.34, 2.69, 42.87], [-7.24, 5.49, 42.88], [-1.44, 5.49, 42.88], [-8.66, 1.01, 42.29], [-5.98, 0.96, 41.95], [-2.71, 0.96, 41.92], [-7.09, 4.4, 41.32], [-1.67, 4.38, 41.32], [-4.33, 4.42, 40.98], [-8.7, 2.69, 40.35], [-2.89, 5.49, 40.36], [-5.79, 5.49, 40.36], [-4.31, 1.01, 39.77], [-1.62, 0.96, 39.43], [-7.06, 0.96, 39.4], [-2.74, 4.4, 38.8], [-6.03, 4.38, 38.8], [-8.68, 4.42, 38.46], [-4.34, 2.69, 37.83], [-7.24, 5.49, 37.84], [-1.44, 5.49, 37.84], [-8.66, 1.01, 37.26], [-5.98, 0.96, 36.91], [-2.71, 0.96, 36.89], [-7.09, 4.4, 36.28], [-1.67, 4.38, 36.28], [-4.33, 4.42, 35.94], [-8.7, 2.69, 35.31], [-2.89, 5.49, 35.32], [-5.79, 5.49, 35.32], [-4.31, 1.01, 34.74], [-1.57, 0.91, 34.45], [-7.11, 0.93, 34.39], [-2.7, 4.42, 33.74], [-6.01, 4.42, 33.71], [-8.68, 4.35, 33.21], [-4.35, 2.89, 32.59], [-7.22, 5.54, 32.79], [-1.46, 5.55, 32.79], [-8.67, 1.03, 32.28], [-5.92, 1.04, 32.01], [-2.77, 1.1, 32.01], [-6.94, 4.57, 31.1], [-1.75, 4.63, 31.11], [-4.28, 4.74, 30.56], [-0.04, 2.92, 30.7], [-2.84, 0.35, 30.25], [-5.81, 0.26, 30.25], [-4.35, 1.5, 29.81], [-1.56, 1.4, 29.72], [-7.16, 1.4, 29.71]], "largest_force_eV_per_A": 0.079}, "notes_on_the_results": {"warnings": ["The slab of SrGeTeO₆ carries a field, by which its levels are put 0.33 eV lower at the interface than in its middle. The values are less sure for that.", "In the slab of SrGeTeO₆, the elements' potentials have shifted from the bulk's by amounts that differ by 0.43 eV, and their mean places its edges."]}, "run_times": ["structure search with the learned potential PET-MAD and D3 (192 atoms): 626 s on 16 vCPUs (AMD EPYC).", "r²SCAN+rVV10 potentials and edges of a bulk crystal in our DFT code, 2 runs (9 to 10 atoms): 5 s each on 16 vCPUs (AMD EPYC, Intel Xeon).", "HSE06 band edges of a bulk crystal in our DFT code, 2 runs (9 to 10 atoms): 10 to 27 s each on 16 vCPUs (AMD EPYC, Intel Xeon).", "r²SCAN+rVV10 relaxation of a slab in our DFT code, 3 runs (72 to 192 atoms): 79 to 252 s each on 16 vCPUs (Intel Xeon).", "r²SCAN+rVV10 single point of a slab in our DFT code, 3 runs (72 to 192 atoms): 41 to 186 s each on 16 vCPUs (AMD EPYC)."]}